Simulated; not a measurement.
{"series": "Ordered monolayers: R–C≡CH → RCC* + ½ H₂; bare Ta(110); 4.35 molecules per nm²", "what_changes": "the tail", "about": "These values are gathered from the members' own records, and the series may have further members that aren't given here. A pair of members is compared in the methods that have both. The methods disagree on it if two put it in opposite orders, each by more than any stated margin, and it's otherwise too close to tell if one is within that margin. Signs are counted likewise. A percentage is null where the mean size is within the margin. Agreement between methods doesn't show that they're right.", "quantities": [{"quantity": "the energy of the equation, per molecule, in eV", "methods_and_checks": ["Plane-wave PAW DFT in VASP 6.6.1, at 0 K with no vibrations. rev-vdW-DF2 relaxed the structures, and r²SCAN+rVV10, optB88-vdW and BEEF-vdW are single points on those. These calculations missed our marks against measured monolayers, as their changes of work function are off by 69 to 87%, mostly too negative, and their energies are unchecked. A second, harder search of 55 random layers found a packing over 0.1 eV lower for 3 of them, by up to 0.3 eV (16%). It moved their changes of work function, which depend strongly on the packing, by about 0.14 eV (12%) on average, and by up to 1.6 eV."], "members": [{"member": "R = butyl", "rev-vdW-DF2": -4.23, "r²SCAN+rVV10": -4.64, "optB88-vdW": -4.19, "BEEF-vdW": -3.8}, {"member": "R = phenyl", "rev-vdW-DF2": -4.23, "r²SCAN+rVV10": -4.67, "optB88-vdW": -4.2, "BEEF-vdW": -3.76}, {"member": "R = octyl", "rev-vdW-DF2": -4.56, "r²SCAN+rVV10": -4.98, "optB88-vdW": -4.66, "BEEF-vdW": -4.11}, {"member": "R = dodecyl", "rev-vdW-DF2": -4.86, "r²SCAN+rVV10": -5.26, "optB88-vdW": -5.09, "BEEF-vdW": -4.41}, {"member": "R = octadecyl", "rev-vdW-DF2": -5.39, "r²SCAN+rVV10": -5.78, "optB88-vdW": -5.83, "BEEF-vdW": -4.86}], "agreement": {"margin": 0.1, "all methods": {"on_each_member's_sign": {"agree": 5, "disagree": 0}, "on_each_pair's_order": {"agree": 9, "disagree": 0, "too_close_to_tell": 1}}, "r²SCAN+rVV10 against rev-vdW-DF2": {"on_each_member's_sign": {"agree": 5, "disagree": 0}, "on_each_pair's_order": {"agree": 9, "disagree": 0, "too_close_to_tell": 1}, "mean_difference": -0.412, "mean_absolute_difference_as_percent_of_the_mean_size": 8.9, "mean_absolute_difference_in_changes_between_members_as_percent_of_their_mean_size": 4.1}, "optB88-vdW against rev-vdW-DF2": {"on_each_member's_sign": {"agree": 5, "disagree": 0}, "on_each_pair's_order": {"agree": 9, "disagree": 0, "too_close_to_tell": 1}, "mean_difference": -0.14, "mean_absolute_difference_as_percent_of_the_mean_size": 3.6, "mean_absolute_difference_in_changes_between_members_as_percent_of_their_mean_size": 41.4}, "BEEF-vdW against rev-vdW-DF2": {"on_each_member's_sign": {"agree": 5, "disagree": 0}, "on_each_pair's_order": {"agree": 9, "disagree": 0, "too_close_to_tell": 1}, "mean_difference": 0.466, "mean_absolute_difference_as_percent_of_the_mean_size": 10.0, "mean_absolute_difference_in_changes_between_members_as_percent_of_their_mean_size": 7.5}}}, {"quantity": "the change of work function, in eV", "methods_and_checks": ["Plane-wave PAW DFT in VASP 6.6.1, at 0 K with no vibrations. rev-vdW-DF2 relaxed the structures, and r²SCAN+rVV10, optB88-vdW and BEEF-vdW are single points on those. These calculations missed our marks against measured monolayers, as their changes of work function are off by 69 to 87%, mostly too negative, and their energies are unchecked. A second, harder search of 55 random layers found a packing over 0.1 eV lower for 3 of them, by up to 0.3 eV (16%). It moved their changes of work function, which depend strongly on the packing, by about 0.14 eV (12%) on average, and by up to 1.6 eV."], "members": [{"member": "R = butyl", "rev-vdW-DF2": -0.99, "r²SCAN+rVV10": -1.1, "optB88-vdW": -0.93, "BEEF-vdW": -0.9}, {"member": "R = phenyl", "rev-vdW-DF2": -0.8, "r²SCAN+rVV10": -0.89, "optB88-vdW": -0.75, "BEEF-vdW": -0.7}, {"member": "R = octyl", "rev-vdW-DF2": -1.0, "r²SCAN+rVV10": -1.12, "optB88-vdW": -0.94, "BEEF-vdW": -0.91}, {"member": "R = dodecyl", "rev-vdW-DF2": -0.94, "r²SCAN+rVV10": -1.06, "optB88-vdW": -0.89, "BEEF-vdW": -0.85}, {"member": "R = octadecyl", "rev-vdW-DF2": -1.0, "r²SCAN+rVV10": -1.12, "optB88-vdW": -0.95, "BEEF-vdW": -0.91}], "agreement": {"margin": 0.3, "all methods": {"on_each_member's_sign": {"agree": 5, "disagree": 0}, "on_each_pair's_order": {"agree": 0, "disagree": 0, "too_close_to_tell": 10}}, "r²SCAN+rVV10 against rev-vdW-DF2": {"on_each_member's_sign": {"agree": 5, "disagree": 0}, "on_each_pair's_order": {"agree": 0, "disagree": 0, "too_close_to_tell": 10}, "mean_difference": -0.112, "mean_absolute_difference_as_percent_of_the_mean_size": 11.8, "mean_absolute_difference_in_changes_between_members_as_percent_of_their_mean_size": null}, "optB88-vdW against rev-vdW-DF2": {"on_each_member's_sign": {"agree": 5, "disagree": 0}, "on_each_pair's_order": {"agree": 0, "disagree": 0, "too_close_to_tell": 10}, "mean_difference": 0.054, "mean_absolute_difference_as_percent_of_the_mean_size": 5.7, "mean_absolute_difference_in_changes_between_members_as_percent_of_their_mean_size": null}, "BEEF-vdW against rev-vdW-DF2": {"on_each_member's_sign": {"agree": 5, "disagree": 0}, "on_each_pair's_order": {"agree": 0, "disagree": 0, "too_close_to_tell": 10}, "mean_difference": 0.092, "mean_absolute_difference_as_percent_of_the_mean_size": 9.7, "mean_absolute_difference_in_changes_between_members_as_percent_of_their_mean_size": null}}}]}